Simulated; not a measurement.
{"series": "The dislocations of GaAs, each in its lowest form found", "what_changes": "the dislocation", "about": "These values are gathered from the members' own records, and the series may have further members that aren't given here. A pair of members is compared in the methods that have both. The methods disagree on it if two put it in opposite orders, each by more than any stated margin, and it's otherwise too close to tell if one is within that margin. Signs are counted likewise. A percentage is null where the mean size is within the margin. Agreement between methods doesn't show that they're right.", "quantities": [{"quantity": "the excess energy in that array, in eV for each Å of line", "methods_and_checks": ["Plane-wave PAW DFT, on periodic arrays of dislocations 1 to 4 nm apart. r²SCAN relaxed the structures, and the other methods are single points. This kind of calculation missed its check against measurements. Only 4 of 11 HSE06 level depths were within a factor of 1.5 (median error 61%), and those of partials in CdTe, ZnSe and GaN, which charge each other in these cells, were 680–850% too deep. r²SCAN matched 9 of 11 imaged forms, no better than guessing, missing AlN's edge and GaN's mixed core. Two spacings in CdTe were 1% and 11% too wide. Energies and bond lengths are unchecked."], "members": [{"member": "30° Shockley partial", "r²SCAN": 0.401, "HSE06": 0.394, "dielectric-dependent r²SCAN hybrid": 0.415}, {"member": "90° Shockley partial", "r²SCAN": 0.558, "HSE06": 0.558, "dielectric-dependent r²SCAN hybrid": 0.575}, {"member": "Frank partial of interstitial type", "note": "In r²SCAN this cell has little or no gap, so its energy and structure may depend on the few k-points along the line, and a hybrid's gap or moments there can be false. The DFT code warned of uneven_filling in the dielectric-dependent r²SCAN hybrid.", "r²SCAN": 1.063, "HSE06": 1.077, "dielectric-dependent r²SCAN hybrid": 1.108}, {"member": "Frank partial of vacancy type", "note": "A core is split or spread over 10 Å, so its parts lie nearer to the other dislocation than its middle does, and its energy depends on this cell more than a compact one's.", "r²SCAN": 0.882, "HSE06": 0.875, "dielectric-dependent r²SCAN hybrid": 0.912}, {"member": "perfect screw dislocation", "note": "A core is split or spread over 8 Å, so its parts lie nearer to the other dislocation than its middle does, and its energy depends on this cell more than a compact one's. The lowest form here is split into two 30° partials, side by side. ", "r²SCAN": 0.764, "HSE06": 0.754, "dielectric-dependent r²SCAN hybrid": 0.792}, {"member": "perfect 60° dislocation", "r²SCAN": 0.955, "HSE06": 0.959, "dielectric-dependent r²SCAN hybrid": 0.985}, {"member": "Lomer edge dislocation", "note": "So whatever happens over about 5 Å from a core may owe more to the cell than to a lone dislocation.", "r²SCAN": 1.047, "HSE06": 1.05, "dielectric-dependent r²SCAN hybrid": 1.081}], "agreement": {"margin": 0.005, "all methods": {"on_each_member's_sign": {"agree": 7, "disagree": 0}, "on_each_pair's_order": {"agree": 21, "disagree": 0}}, "HSE06 against r²SCAN": {"on_each_member's_sign": {"agree": 7, "disagree": 0}, "on_each_pair's_order": {"agree": 21, "disagree": 0}, "mean_difference": -0.000429, "mean_absolute_difference_as_percent_of_the_mean_size": 0.8, "mean_absolute_difference_in_changes_between_members_as_percent_of_their_mean_size": 3.3}, "dielectric-dependent r²SCAN hybrid against r²SCAN": {"on_each_member's_sign": {"agree": 7, "disagree": 0}, "on_each_pair's_order": {"agree": 21, "disagree": 0}, "mean_difference": 0.0283, "mean_absolute_difference_as_percent_of_the_mean_size": 3.5, "mean_absolute_difference_in_changes_between_members_as_percent_of_their_mean_size": 4.1}}}, {"quantity": "how far the array's Kohn–Sham gap lies below the crystal's, in eV", "methods_and_checks": ["Plane-wave PAW DFT, on periodic arrays of dislocations 1 to 4 nm apart. r²SCAN relaxed the structures, and the other methods are single points. This kind of calculation missed its check against measurements. Only 4 of 11 HSE06 level depths were within a factor of 1.5 (median error 61%), and those of partials in CdTe, ZnSe and GaN, which charge each other in these cells, were 680–850% too deep. r²SCAN matched 9 of 11 imaged forms, no better than guessing, missing AlN's edge and GaN's mixed core. Two spacings in CdTe were 1% and 11% too wide. Energies and bond lengths are unchecked."], "members": [{"member": "30° Shockley partial", "r²SCAN": 0.17, "HSE06": 0.21, "dielectric-dependent r²SCAN hybrid": 0.21}, {"member": "90° Shockley partial", "r²SCAN": 0.34, "HSE06": 0.41, "dielectric-dependent r²SCAN hybrid": 0.42}, {"member": "Frank partial of interstitial type", "note": "In r²SCAN this cell has little or no gap, so its energy and structure may depend on the few k-points along the line, and a hybrid's gap or moments there can be false. The DFT code warned of uneven_filling in the dielectric-dependent r²SCAN hybrid.", "r²SCAN": 0.96, "HSE06": 1.36, "dielectric-dependent r²SCAN hybrid": 1.37}, {"member": "Frank partial of vacancy type", "note": "A core is split or spread over 10 Å, so its parts lie nearer to the other dislocation than its middle does, and its energy depends on this cell more than a compact one's.", "r²SCAN": 0.19, "HSE06": 0.24, "dielectric-dependent r²SCAN hybrid": 0.24}, {"member": "perfect screw dislocation", "note": "A core is split or spread over 8 Å, so its parts lie nearer to the other dislocation than its middle does, and its energy depends on this cell more than a compact one's. The lowest form here is split into two 30° partials, side by side. ", "r²SCAN": 0.24, "HSE06": 0.29, "dielectric-dependent r²SCAN hybrid": 0.29}, {"member": "perfect 60° dislocation", "r²SCAN": 0.39, "HSE06": 0.45, "dielectric-dependent r²SCAN hybrid": 0.45}, {"member": "Lomer edge dislocation", "note": "So whatever happens over about 5 Å from a core may owe more to the cell than to a lone dislocation.", "r²SCAN": 0.83, "HSE06": 0.96, "dielectric-dependent r²SCAN hybrid": 0.96}], "agreement": {"margin": 0.03, "all methods": {"on_each_member's_sign": {"agree": 7, "disagree": 0}, "on_each_pair's_order": {"agree": 19, "disagree": 0, "too_close_to_tell": 2}}, "HSE06 against r²SCAN": {"on_each_member's_sign": {"agree": 7, "disagree": 0}, "on_each_pair's_order": {"agree": 20, "disagree": 0, "too_close_to_tell": 1}, "mean_difference": 0.114, "mean_absolute_difference_as_percent_of_the_mean_size": 25.6, "mean_absolute_difference_in_changes_between_members_as_percent_of_their_mean_size": 33.2}, "dielectric-dependent r²SCAN hybrid against r²SCAN": {"on_each_member's_sign": {"agree": 7, "disagree": 0}, "on_each_pair's_order": {"agree": 19, "disagree": 0, "too_close_to_tell": 2}, "mean_difference": 0.117, "mean_absolute_difference_as_percent_of_the_mean_size": 26.3, "mean_absolute_difference_in_changes_between_members_as_percent_of_their_mean_size": 34.2}}}]}